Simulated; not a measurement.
{"reaction": "HfCp2Cl2 + Si(O)(OSiH3)2 → Hf(OSiCl(OSiH3)2)Cp2Cl", "site": "Si(O)(OSiH3)2 stands for a silanone, which is an Si=O. The surface is silica.", "what": "Addition across Si=O. It breaks Hf–Cl, and makes Hf–O and Si–Cl.", "abbreviations": {"Cp": "cyclopentadienyl, C5H5"}, "about": "In area-selective deposition, unwanted growth often starts at a few sites or flaws of the surface that should stay bare. This is one first reaction at such a site, of a precursor, a fragment of one, an inhibitor, a co-reactant or a by-product. The second reactant is a small molecule that stands for one site of a surface, and its other groups only cap the bonds that would go on into the solid. It's free in the gas, so it lacks the solid's stiffness, crowding and neighbouring sites, and a cap that bends round and binds can set a value or a trend. Each molecule is taken as a monomer, though some dimerise, as many of Al's do. The entropies and rates are those of two free molecules, so they don't give a chance of sticking to a surface. The reaction was listed by rule, so the same pair may react faster in another way, and its molecules may never have been made. A complex may be held by a cap, and needn't be the lowest. Formulas show which atoms were joined at the start, and no multiple bonds.", "method": {"program": "PySCF 2.15.1, in Gaussian basis sets with density fitting. Elements beyond Kr have scalar-relativistic core potentials, and lighter ones no relativity.", "search": "The learned potential OrbMol-v2 searched each molecule's shapes, conformers and spins. It sought the path from random guesses with the bonds half made, and by drawing the free molecules together, and followed each saddle down on both sides. Isomers of one complex are taken to interconvert freely.", "structures": "The lowest few forms of each molecule and the lowest path's saddles were relaxed in ωB97X-D3(BJ), in def2-TZVP with def2-SVP on C and H. So were that path's intermediates, and the reactants' complex and the deepest one where the potential binds them by over 34 kJ/mol, in one whole spin. That functional also gave the harmonic vibrations (by finite differences), the dipoles, the Mayer bond orders and the Hirshfeld charges, whose free atoms are spherical, spin-restricted Hartree–Fock ones.", "energies": "Single points on those structures in def2-TZVPD, with no counterpoise correction. ωB97M-V is the main method, and each molecule has the spin that is lowest in it. Open shells are unrestricted, and so is a singlet saddle, pair's complex or molecule with a partly filled d shell, where ωB97X-D3(BJ) finds that lower. Those states were tested for stability only in that functional, from which the others start. The d⁰ molecules of Cr, Ru and Os were tested too, unless a doubt says otherwise, but are taken as open shells only where all four functionals prefer that by 8 kJ/mol or more, since exact exchange favours it. Other singlet molecules are restricted and untested. r²SCAN has no exact exchange, and usually puts barriers too low. Spin–orbit coupling is left out, but for the levels of free O, OH and halogen atoms, which are from separate first-order PBE0 runs in our DFT code.", "thermal_terms": "Ideal gases at 1 bar, of rigid rotors with unscaled harmonic vibrations, each in one conformer. The entropy of modes under about 100 cm⁻¹ is damped by Grimme's formula. All the methods share these terms.", "rates": "Transition-state theory from the free reactants over each saddle, with Eckart's tunnelling. That is in series with their meeting, as hard spheres 5 Å across, and with the products' parting, by detailed balance with such a meeting (or for a single product, with its falling apart at kT/h). They're forward rates, in the limit of high pressure, with any complex in a steady state. An error of 10 kJ/mol changes one eightfold at 300 °C. The shared entropies' error can be tenfold too, and isn't in the spread."}, "known_errors": ["Against measurements on small molecules, ωB97M-V missed three of our five marks. Its reaction enthalpies are off by 7 kJ/mol on average (8%) in 27 cases with no transition metal, which passed, and by 20 (24%) in 14 with one, which missed. Its 16 rates of abstraction are off threefold on average, which passed. Its 12 other rates are off twentyfold, and their changes between like cases by 106%, which missed. The worst are its only two of transition metals: Ti(NMe2)4 with NH3 is ten million times too slow, for no known reason, and Fe(CO)4 with H2, which changes spin, 20,000 times too fast. Its 20 activation energies are off by 7 kJ/mol (42%), which missed. In that order CCSD(T), which lacks that Ti case, is off by 6%, 16%, elevenfold, eightfold and 21%. Four more cases have no calculated rate. Nearly all the rates are of silanes and germanes, and none is of Mo, W, Ru, Rh or Ir, nor of an exchange between centres, a silylation, an addition to an oxo or a transfer of O.", "In 47 random cases with a rate, most of them small, a separate search from other random starts gave one over ten times higher in 1 (2%), by 300,000 times, and over ten times lower in 2.", "DFT refines only the potential's lowest saddle for a stage, unless that fails. ", "No site's model was checked against a measurement on a surface. So a small difference between two sites may be chance."], "molecules": {"HfCp2Cl2": {"spin": "singlet", "reacting_bonds": ["Hf–Cl 2.41 Å, order 1.03"], "charges_e": ["Hf +0.51"], "dipole_D": 4.73, "symmetry_number": 2}, "Si(O)(OSiH3)2": {"spin": "singlet", "dipole_D": 2.97, "symmetry_number": 2}, "Hf(OSiCl(OSiH3)2)Cp2Cl": {"spin": "singlet", "reacting_bonds": ["Hf–O 1.99 Å, order 0.86", "Si–Cl 2.05 Å, order 1.19"], "charges_e": ["Hf +0.59", "Si +0.52"], "dipole_D": 4.59, "symmetry_number": 1}}, "the_parted_bond_in_the_product": "Hf–Cl 4.61 Å, order 0.00", "reaction_enthalpy_at_298_K_kJ_mol": {"ωB97M-V": -292.3, "PW6B95-D3(BJ)": -288.0, "PBE0-D3(BJ)": -291.3, "r²SCAN-D4": -285.5, "range": "6.8 kJ/mol, 2% of their mean size", "signs": "agree"}, "of_which_zero_point_kJ_mol": 5.9, "reaction_entropy_at_298_K_J_mol_K": -198.4, "ωB97M-V_reaction_free_energy_at_1_bar_kJ_mol": {"100 °C": -217.6, "200 °C": -196.9, "300 °C": -176.4, "400 °C": -156.0}, "paths": [{"whole_spin": "singlet", "tries": 88, "path": "The lowest found. A lower one may exist.", "stages": [{"no_barrier": "On the potential the free reactants can fall together into the product with no barrier. ωB97X-D3(BJ) single points at 22 places on that approach, from +6 to -296 kJ/mol over those molecules in their lowest spins, show none over 4 kJ/mol, though one between two of them wouldn't show, and that functional and basis tend to bind more than ωB97M-V does."}], "lowest_complexes_found": [{"what": "the reactants' complex", "enthalpy_over_the_free_reactants_at_298_K_kJ_mol": {"ωB97M-V": -80.8, "PW6B95-D3(BJ)": -81.1, "PBE0-D3(BJ)": -81.5, "r²SCAN-D4": -75.6, "range": "5.9 kJ/mol, 7% of their mean size", "signs": "agree"}, "entropy_at_298_K_J_mol_K": -193.2, "parting": ["Hf–Cl 2.52 Å, order 0.65"], "forming": ["Hf–O 4.11 Å, order 0.00", "Si–Cl 2.35 Å, order 0.51"], "charge_on_the_first_reactants_atoms_e": 0.4}]}], "rates": {"no_saddle": "The methods enter only by the reaction's free energy, so their agreement says nothing of the rate's error.", "°C": [100, 200, 300, 400], "log10_rate_constant_cm3_per_molecule_and_s": {"hard spheres": [-9.7, -9.6, -9.6, -9.5]}, "ωB97M-V_log10_chance_per_collision": [0.0, 0.0, 0.0, 0.0], "ωB97M-V_limited_at_300_°C_by": "the reactants' meeting, so this is only a ceiling, and the need to line up can make the real rate far lower"}, "run_times": ["search over shapes, conformers and spins, with the learned potential OrbMol-v2, 2 runs (12 to 23 atoms): 47 to 182 s each on 4 vCPUs (AMD EPYC).", "ωB97X-D3(BJ) relaxations and vibrations, and single points in four functionals, in PySCF (23 atoms): 2,091 s on 16 vCPUs (AMD EPYC).", "ωB97X-D3(BJ) relaxations and vibrations, and single points in four functionals, in PySCF (12 atoms): 532 s on 8 vCPUs (AMD EPYC).", "search over shapes, conformers and spins, with the learned potential OrbMol-v2 (35 atoms): 523 s on 16 vCPUs (AMD EPYC).", "ωB97X-D3(BJ) relaxations and vibrations, and single points in four functionals, in PySCF (35 atoms): 11,911 s on 32 vCPUs (AMD EPYC).", "search for a reaction's path, with the learned potential OrbMol-v2 (35 atoms): 1,596 s on 16 vCPUs (AMD EPYC).", "ωB97X-D3(BJ) single points along a path, in PySCF (35 atoms): 1,937 s on 32 vCPUs (AMD EPYC).", "ωB97X-D3(BJ) relaxation of a complex, its vibrations, and single points in four functionals, in PySCF (35 atoms): 9,259 s on 32 vCPUs (AMD EPYC)."]}